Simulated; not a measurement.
{"material": "Pbcn AlTaO₄(010) on Pnma SrCaSi(100)", "family": "junctions of semiconductors and insulators", "design": {"substrate": "SrCaSi", "film": "AlTaO4", "fit": 1}, "method": "One abrupt interface between two stoichiometric slabs in vacuum, at 0 K, with the film strained to the substrate. Indices are on the axes of each space group's standard setting. Each crystal was relaxed beforehand in r²SCAN+rVV10 in VASP. The learned potential PET-MAD ranked its faces and endings, and with D3 chose the arrangement, and but for magnetic metals and some other magnets set the film's thinning and inner displacements and each slab's far face, which DFT holds as they are. r²SCAN+rVV10 in our DFT code (PAW, 480 eV, dipole correction) relaxed up to 6 Å on each side of the interface, and the same atoms of each slab alone, for up to three pairs of endings. The values are those of the pair with the highest work of separation less the cost of its two cuts, which is the potential's less what the bare slabs gain in DFT. Band edges are those of the unstrained bulk crystals in HSE06, plus any spin–orbit shift from r²SCAN in VASP, lined up by the atoms' potentials in each slab's middle, and followed to the interface along any field there.", "check_against_measurements": {"summary": "The valence offsets were compared with published measurements on 103 pairs, whatever face was measured, and the conduction offsets on 40, many of them derived from measured gaps. They were 0.91 and 0.93 eV off (root mean square). Half of the valence offsets were within 0.38 eV, but 19 missed by over 1 eV, and the worst by 3.9 eV. Sorted afterwards, those with a face that is said to be made neutral by a partly filled plane, or with a warning of a field, did no better than predicting no change, and those with a gap of over 6 eV were about 1.2 eV off. The work and the dipole are unchecked. About a fifth of the library was added after this comparison: most of its magnets, ordered alloys and semimetals, every crystal of over 24 atoms, and those with Pr, Nd or a noble gas.", "properties": {"valence offset": {"bar": "missed, with a mean error in a change of 0.92 eV, against a bar of 0.35 and 1.76 for predicting no change", "least_change_taken_as_resolved": "0.95 eV"}, "conduction offset": {"bar": "missed, with a mean error in a change of 0.70 eV, against a bar of 0.35 and 1.42 for predicting no change", "least_change_taken_as_resolved": "0.95 eV"}}}, "warnings": ["Nothing tests how far the two crystals would react in time, or whether this interface could be grown. Other faces, endings or oxygen contents can give very different values."], "substrate": {"formula": "SrCaSi", "space_group": "Pnma", "lattice_lengths_A": [8.066, 4.911, 9.105], "face": "(100)", "cells_in_the_ending": 1, "outer_planes_before_relaxing": "Sr, Ca at 1.0 Å, Si₂ at 1.8 Å, Ca at 2.7 Å", "on_the_relaxed_bare_face": "each element's outermost atom lies at a depth of 0.0 Å for Sr, 0.6 Å for Ca and 1.3 Å for Si", "hse06_gap_eV": 0.84, "r2scan_rvv10_gap_without_spin_orbit_coupling_eV": 0.67, "spin_orbit_coupling_included": true, "bare_ionisation_energy_eV": 2.45, "bare_electron_affinity_eV": 1.61}, "film": {"formula": "AlTaO4", "space_group": "Pbcn", "lattice_lengths_A": [4.462, 11.259, 4.749], "face": "(010)", "cells_in_the_ending": 1, "outer_planes_before_relaxing": "AlO₂, TaO₂ at 1.4 Å, TaO₂ at 2.9 Å", "on_the_relaxed_bare_face": "each element's outermost atom lies at a depth of 0.0 Å for O, 0.3 Å for Al and 1.1 Å for Ta", "note": "The lattice lengths are the unstrained crystal's, and the bare levels the strained film's.", "hse06_gap_eV": 4.98, "r2scan_rvv10_gap_without_spin_orbit_coupling_eV": 3.94, "spin_orbit_coupling_included": true, "bare_ionisation_energy_eV": 7.71, "bare_electron_affinity_eV": 2.72}, "fit": "2 cells of AlTaO₄(010) on 1 of SrCaSi(100), with [001] along [010], in 44.7 Å² and 132 atoms; the film is strained by +3.4% and +2.0% in the plane and −1.8% along its normal", "values": {"valence_offset_eV": -4.23, "conduction_offset_eV": -0.08, "work_of_separation_J_per_m2": 1.43, "shortest_distance_across_A": 2.36, "interface_dipole_eV": 1.03, "alignment": "between types I and II, as the two conduction edges are nearly level"}, "standard_errors": {}, "definitions": {"valence_offset_eV": "The film's valence edge less the substrate's.", "conduction_offset_eV": "The film's conduction edge less the substrate's.", "work_of_separation_J_per_m2": "The energy to part the interface into two relaxed slabs, with the film still strained.", "shortest_distance_across_A": "The shortest distance between an atom of the substrate and one of the film.", "interface_dipole_eV": "How far joining raises the film's levels against the substrate's, from where a common vacuum level puts them."}, "search": ["the learned potential PET-MAD, with D3's dispersion, relaxed 32 placings, and has a work of separation of 1.64 J/m² for this one", "SrCaSi ends, before relaxing and in one cell of its face, in Sr, Ca at 1.0 Å, Si₂ at 1.8 Å, Ca at 2.7 Å", "AlTaO₄ ends, before relaxing and in one cell of its face, in AlO₂, TaO₂ at 1.4 Å, TaO₂ at 2.9 Å"], "other_endings": [], "bonding": "shortest distance across 2.36 Å (O–Ca, the film's atom first); contacts within 1.17 times their covalent radii and 0.7 Å of both atoms' shortest: O–Ca 4.5 per nm² at 2.36–2.52 Å, O–Sr 4.5 per nm² at 2.42–2.57 Å, Al–Si 2.2 per nm² at 2.69 Å", "structure": {"cell_A": [[4.911, 0.0, 0.0], [0.0, 9.105, 0.0], [0.0, 0.0, 60.48]], "symbols": "Sr Ca Si Si Ca Sr Sr Ca Si Si Ca Sr Sr Ca Si Si Ca Sr Sr Ca Si Si Ca Sr Sr Ca Si Si Ca Sr Sr Ca Si Si Ca Sr O O Al Ta O O O O Ta Al O O O O Al Ta O O O O Ta Al O O O O Al Ta O O O O Ta Al O O O O Al Ta O O O O Ta Al O O O O Al Ta O O O O Ta Al O O O O Al Ta O O O O Ta Al O O O O Al Ta O O O O Ta Al O O O O Al Ta O O O O Ta Al O O", "substrate_atoms": 36, "positions_from_the_learned_potential_A": [[1.23, 7.4, 7.25], [1.22, 3.65, 7.89], [3.68, 5.57, 8.5], [1.23, 0.95, 9.07], [3.68, 8.55, 9.65], [3.68, 2.92, 10.61], [1.23, 6.2, 10.98], [1.23, 0.66, 12.06], [3.68, 8.14, 12.7], [1.23, 3.59, 12.97], [3.68, 5.23, 13.66], [3.68, 1.63, 14.68], [1.23, 7.47, 15.02], [1.23, 3.88, 16.04], [3.68, 5.52, 16.73], [1.23, 0.97, 17.0], [3.68, 8.43, 17.69], [3.68, 2.92, 18.71], [1.23, 6.19, 19.05], [1.23, 0.67, 20.07], [3.68, 8.14, 20.76], [1.23, 3.59, 21.03], [3.68, 5.23, 21.72], [3.68, 1.63, 22.74], [1.23, 7.47, 23.09], [1.23, 3.88, 24.11], [3.68, 5.52, 24.79], [1.23, 0.97, 25.07], [3.68, 8.4, 25.69], [3.68, 2.93, 26.84], [1.19, 6.09, 27.32], [1.25, 0.46, 28.08], [3.69, 8.04, 28.57], [1.26, 3.52, 29.5], [3.54, 5.59, 30.33], [3.77, 1.57, 30.37], [2.29, 0.13, 53.23], [0.08, 2.26, 53.22], [3.64, 8.02, 52.9], [1.19, 1.19, 52.08], [4.58, 9.0, 51.75], [2.7, 2.5, 51.75], [2.06, 0.19, 50.38], [0.3, 2.21, 50.37], [3.64, 8.02, 50.1], [1.18, 1.2, 49.03], [4.49, 0.14, 48.92], [2.78, 2.26, 48.92], [0.33, 2.25, 47.64], [2.03, 0.14, 47.65], [3.64, 1.2, 47.59], [1.18, 8.03, 46.42], [2.79, 2.22, 46.22], [4.48, 0.18, 46.22], [0.34, 2.46, 44.82], [2.02, 9.04, 44.82], [3.64, 1.2, 44.63], [1.18, 8.02, 43.46], [2.8, 2.41, 43.39], [4.47, 9.09, 43.39], [2.02, 9.09, 42.12], [0.35, 2.41, 42.12], [3.64, 8.03, 42.05], [1.18, 1.2, 40.88], [4.48, 9.04, 40.69], [2.8, 2.46, 40.69], [2.03, 0.17, 39.29], [0.34, 2.22, 39.29], [3.64, 8.02, 39.09], [1.18, 1.2, 37.92], [4.49, 0.14, 37.87], [2.78, 2.25, 37.87], [0.35, 2.27, 36.53], [2.04, 0.15, 36.58], [3.64, 1.22, 36.56], [1.2, 8.02, 35.43], [2.81, 2.22, 35.14], [4.53, 0.19, 35.19], [0.31, 2.55, 33.64], [2.14, 8.96, 33.77], [3.72, 1.17, 33.6], [1.2, 8.03, 32.59], [2.67, 2.17, 32.39], [4.78, 0.17, 32.26], [2.29, 4.68, 53.23], [0.08, 6.82, 53.22], [3.64, 3.47, 52.9], [1.19, 5.75, 52.08], [4.58, 4.45, 51.75], [2.7, 7.05, 51.75], [2.06, 4.74, 50.38], [0.3, 6.76, 50.37], [3.64, 3.47, 50.1], [1.18, 5.75, 49.03], [4.49, 4.69, 48.92], [2.78, 6.81, 48.92], [0.33, 6.81, 47.64], [2.03, 4.69, 47.65], [3.64, 5.75, 47.59], [1.18, 3.47, 46.42], [2.79, 6.77, 46.22], [4.48, 4.73, 46.22], [0.34, 7.01, 44.82], [2.02, 4.49, 44.82], [3.64, 5.75, 44.63], [1.18, 3.47, 43.46], [2.8, 6.96, 43.39], [4.47, 4.54, 43.39], [2.02, 4.54, 42.12], [0.35, 6.96, 42.12], [3.64, 3.47, 42.05], [1.18, 5.75, 40.88], [4.48, 4.49, 40.69], [2.8, 7.01, 40.69], [2.03, 4.73, 39.29], [0.34, 6.77, 39.29], [3.64, 3.47, 39.09], [1.18, 5.75, 37.92], [4.49, 4.7, 37.87], [2.78, 6.81, 37.87], [0.32, 6.8, 36.58], [2.01, 4.69, 36.53], [3.63, 5.73, 36.54], [1.2, 3.47, 35.31], [2.76, 6.77, 35.17], [4.46, 4.75, 35.11], [0.24, 7.09, 33.76], [2.06, 4.45, 33.64], [3.59, 5.76, 33.56], [1.21, 3.49, 32.28], [2.53, 6.8, 32.21], [4.58, 4.8, 32.26]], "relaxed_positions_A": [[1.23, 7.4, 7.25], [1.22, 3.65, 7.89], [3.68, 5.57, 8.5], [1.23, 0.95, 9.07], [3.68, 8.55, 9.65], [3.68, 2.92, 10.61], [1.23, 6.2, 10.98], [1.23, 0.66, 12.06], [3.68, 8.14, 12.7], [1.23, 3.59, 12.97], [3.68, 5.23, 13.66], [3.68, 1.63, 14.68], [1.23, 7.47, 15.02], [1.23, 3.88, 16.04], [3.68, 5.52, 16.73], [1.23, 0.97, 17.0], [3.68, 8.43, 17.69], [3.68, 2.92, 18.71], [1.23, 6.19, 19.05], [1.23, 0.67, 20.07], [3.68, 8.14, 20.76], [1.23, 3.59, 21.03], [3.68, 5.23, 21.72], [3.68, 1.63, 22.74], [1.23, 7.47, 23.09], [1.23, 3.88, 24.11], [3.68, 5.52, 24.79], [1.23, 0.97, 25.07], [3.68, 8.38, 25.69], [3.68, 2.92, 26.79], [1.19, 6.08, 27.34], [1.26, 0.46, 28.08], [3.7, 8.03, 28.59], [1.25, 3.51, 29.55], [3.57, 5.56, 30.28], [3.77, 1.54, 30.34], [2.29, 0.14, 53.21], [0.08, 2.27, 53.21], [3.64, 8.03, 52.89], [1.19, 1.2, 52.07], [4.57, 9.01, 51.74], [2.7, 2.5, 51.74], [2.06, 0.2, 50.36], [0.3, 2.22, 50.36], [3.64, 8.03, 50.08], [1.18, 1.2, 49.01], [4.49, 0.14, 48.9], [2.78, 2.27, 48.9], [0.33, 2.26, 47.63], [2.03, 0.15, 47.63], [3.64, 1.2, 47.57], [1.18, 8.03, 46.4], [2.79, 2.22, 46.2], [4.48, 0.18, 46.2], [0.34, 2.46, 44.81], [2.02, 9.05, 44.81], [3.64, 1.2, 44.61], [1.18, 8.03, 43.44], [2.8, 2.41, 43.37], [4.47, 9.1, 43.37], [2.01, 9.1, 42.1], [0.35, 2.42, 42.1], [3.64, 8.03, 42.04], [1.18, 1.2, 40.87], [4.48, 9.05, 40.67], [2.79, 2.47, 40.67], [2.02, 0.18, 39.28], [0.34, 2.23, 39.28], [3.64, 8.03, 39.07], [1.18, 1.2, 37.91], [4.49, 0.15, 37.85], [2.78, 2.26, 37.85], [0.35, 2.28, 36.54], [2.04, 0.15, 36.58], [3.64, 1.23, 36.51], [1.19, 8.02, 35.4], [2.8, 2.22, 35.15], [4.51, 0.19, 35.19], [0.3, 2.56, 33.65], [2.12, 8.96, 33.77], [3.7, 1.18, 33.57], [1.19, 8.03, 32.55], [2.66, 2.18, 32.39], [4.76, 0.18, 32.28], [2.29, 4.69, 53.21], [0.08, 6.82, 53.21], [3.64, 3.48, 52.89], [1.19, 5.75, 52.07], [4.57, 4.46, 51.74], [2.7, 7.06, 51.74], [2.06, 4.75, 50.36], [0.3, 6.77, 50.36], [3.64, 3.48, 50.08], [1.18, 5.76, 49.01], [4.49, 4.7, 48.9], [2.78, 6.82, 48.9], [0.33, 6.81, 47.63], [2.03, 4.7, 47.63], [3.64, 5.76, 47.57], [1.18, 3.48, 46.4], [2.79, 6.78, 46.2], [4.48, 4.73, 46.2], [0.34, 7.02, 44.81], [2.02, 4.49, 44.81], [3.64, 5.76, 44.61], [1.18, 3.48, 43.44], [2.8, 6.97, 43.37], [4.47, 4.54, 43.37], [2.01, 4.54, 42.1], [0.35, 6.97, 42.1], [3.64, 3.48, 42.04], [1.18, 5.75, 40.87], [4.48, 4.5, 40.67], [2.79, 7.02, 40.67], [2.02, 4.73, 39.28], [0.34, 6.78, 39.28], [3.64, 3.48, 39.07], [1.18, 5.76, 37.91], [4.49, 4.7, 37.85], [2.78, 6.81, 37.85], [0.32, 6.81, 36.58], [2.01, 4.69, 36.54], [3.63, 5.73, 36.5], [1.18, 3.48, 35.28], [2.76, 6.77, 35.17], [4.47, 4.75, 35.12], [0.25, 7.1, 33.76], [2.06, 4.44, 33.65], [3.58, 5.77, 33.52], [1.2, 3.49, 32.24], [2.53, 6.79, 32.23], [4.59, 4.81, 32.28]], "largest_force_eV_per_A": 0.034}, "run_times": ["structure search with the learned potential PET-MAD and D3 (132 atoms): 275 s on 16 vCPUs (AMD EPYC).", "r²SCAN+rVV10 potentials and edges of a bulk crystal in our DFT code, 2 runs (12 to 24 atoms): 6 to 7 s each on 16 vCPUs (AMD EPYC).", "HSE06 band edges of a bulk crystal in our DFT code (12 atoms): 9 s on 16 vCPUs (AMD EPYC).", "HSE06 band edges of a bulk crystal in our DFT code (24 atoms): 12 s on 60 vCPUs (AMD EPYC).", "r²SCAN+rVV10 relaxation of a slab in our DFT code, 3 runs (36 to 132 atoms): 46 to 349 s each on 16 vCPUs (Intel Xeon).", "r²SCAN+rVV10 single point of a slab in our DFT code, 3 runs (36 to 132 atoms): 35 to 238 s each on 16 vCPUs (Intel Xeon)."]}